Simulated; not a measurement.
{"subject": "Segregation of As to the Σ5 (310)[001] symmetric tilt boundary of Mo (bcc)", "series": ["Guests at the Σ5 (310)[001] symmetric tilt boundary of Mo (bcc), in which the guest changes", "As at the grain boundaries of Mo (bcc), in which the boundary changes", "As at the Σ5 (310)[001] symmetric tilt boundary of bcc metals, in which the host changes"], "method": "Plane-wave PAW r²SCAN, at a cutoff of 450 eV, with no spin–orbit coupling, zero-point energy or entropy. The periodic cell has 130 sites and one guest for every 0.78 nm² of the boundary, 9.3 Å from its images. Its size is fixed, and its second boundary, whose atoms are held, is 13.2 Å away. The learned potential PET-MAD proposed forms at the boundary from 19 starts. r²SCAN relaxed 6 of those forms, mostly the likeliest to be lowest. The perfect crystal, in a cell of 128 sites, was searched likewise. The starts had the guest both on sites and in holes, and an atom that it replaces goes to the perfect crystal. A guest beside a vacancy wasn't tried, and a large one may lie lower there. Relaxations ran to 0.015 eV/Å, looser than the program's default, on 5 k-points with a Gaussian smearing of 0.25 eV. Each energy is a single point on 26 k-points, at a smearing of 0.15 eV, with a search for lower electronic states, extrapolated to no smearing. In those the program solves a few k-points and interpolates to the rest, which isn't its default, and the search's trials take a coarser mesh. The other cells' meshes are about as dense. The other methods are such single points on r²SCAN's lowest structures, scaled to their own volume of Mo: PBEsol (300 eV, lengths × 0.9932) and RPBE (300 eV, lengths × 1.008). Neighbours are an element's atoms up to 1.25 times as far as its nearest. A segregation energy is a form's energy less that of the guest's lowest form in the perfect crystal, so a negative one means that the boundary binds it. Whether the guest would dissolve or precipitate isn't tested.", "known_errors": "In our tests on 14 cases in metals, twice the area moved the lowest segregation energy by 0.04 eV on average (6% of the mean size, and at most 0.20 eV), and the change in the work of separation by 0.05 eV on average (5% of the mean size, and at most 0.39 eV). Harder searches on other potentials found a form over 0.05 eV lower, in the bulk or at the boundary, in none of 40 random cases, and on the faces in 1 of 40.", "lab_check": "This sort missed its lab check, of segregation energies in metals. Differences between guests' enthalpies in one metal were off by 0.43 eV, or 139% of their measured size. The median of three of our higher-energy boundaries stood for a polycrystal. Ours is the lowest site's energy at 0 K, while a measurement is made hot, and averages over many sites.", "clean_boundary": {"method": "r²SCAN", "crystal": "bcc", "sigma": 5, "disorientation_deg": 36.87, "energy_J_m2": 1.835, "excess_volume_A": 0.24, "work_of_separation_J_m2": 4.91, "roomiest_hole_radius_A": 2.19, "roomiest_hole_radius_in_the_bulk_A": 1.76, "repeat_in_coincidence_cells": 1, "found_by": "A search of 1,734 trials on interatomic potentials, ranked by the learned PET-MAD, varied the grains' slide, the boundary's number of atoms and its repeat, at the crystal's composition. r²SCAN relaxed the lowest candidates, and this is the lowest of those that ended soundly, or the simplest that ties with it."}, "in_the_perfect_crystal": [{"form": "in place of Mo", "r²SCAN": {"site_without_the_guest": {"neighbours": "14 Mo at a mean 2.91 Å", "Voronoi_volume_A3": 15.6}, "guest_to_neighbours_A": {"Mo": [2.75, 2.75, 2.75, 2.75, 2.75, 2.75, 2.75, 2.75, 3.14, 3.14, 3.14, 3.14, 3.14, 3.14]}, "guest_Voronoi_volume_A3": 15.9, "largest_move_of_the_host_A": 0.02, "guest_Bader_charge_e": -0.84}}], "at_the_boundary": [{"form": "in place of Mo, 1.2 Å from the plane", "such_places_per_nm2": 12.74, "r²SCAN": {"site_without_the_guest": {"neighbours": "11 Mo at a mean 2.87 Å", "Voronoi_volume_A3": 16.4}, "guest_to_neighbours_A": {"Mo": [2.53, 2.61, 2.62, 2.66, 2.7, 2.7, 2.99, 3.02, 3.04, 3.04]}, "guest_Voronoi_volume_A3": 16.2, "largest_move_of_the_host_A": 0.11, "guest_Bader_charge_e": -0.86, "segregation_energy_eV": -1.01}}, {"form": "in place of Mo, on the plane (the roomiest site)", "such_places_per_nm2": 6.37, "r²SCAN": {"site_without_the_guest": {"neighbours": "12 Mo at a mean 2.95 Å", "Voronoi_volume_A3": 17.3}, "guest_off_that_site_A": 0.43, "guest_to_neighbours_A": {"Mo": [2.58, 2.59, 2.62, 2.67, 2.69, 2.86, 2.96, 3.0, 3.17, 3.21]}, "guest_Voronoi_volume_A3": 17.1, "largest_move_of_the_host_A": 0.16, "guest_Bader_charge_e": -0.82, "segregation_energy_eV": -0.82}}, {"form": "in place of Mo, 2.1 Å from the plane", "such_places_per_nm2": 12.74, "r²SCAN": {"site_without_the_guest": {"neighbours": "13 Mo at a mean 2.90 Å", "Voronoi_volume_A3": 16.0}, "guest_to_neighbours_A": {"Mo": [2.64, 2.65, 2.7, 2.73, 2.74, 2.77, 2.81, 3.05, 3.1, 3.11, 3.12, 3.14, 3.2]}, "guest_Voronoi_volume_A3": 16.2, "largest_move_of_the_host_A": 0.08, "guest_Bader_charge_e": -0.88, "segregation_energy_eV": -0.45}}, {"form": "interstitial, on the plane", "such_places_per_nm2": 6.37, "r²SCAN": {"nearest_site_of_the_clean_cell_A": 2.04, "guest_to_neighbours_A": {"Mo": [2.41, 2.41, 2.47, 2.47, 2.51, 2.51, 2.58, 2.58]}, "guest_Voronoi_volume_A3": 12.9, "largest_move_of_the_host_A": 0.39, "guest_Bader_charge_e": -1.06, "segregation_energy_eV": -0.22}}, {"form": "in place of Mo, 3.1 Å from the plane (the tightest site)", "such_places_per_nm2": 12.74, "r²SCAN": {"site_without_the_guest": {"neighbours": "13 Mo at a mean 2.88 Å", "Voronoi_volume_A3": 15.6}, "guest_to_neighbours_A": {"Mo": [2.69, 2.69, 2.7, 2.71, 2.73, 2.74, 2.76, 2.79, 3.1, 3.11, 3.12, 3.18, 3.18]}, "guest_Voronoi_volume_A3": 15.7, "largest_move_of_the_host_A": 0.07, "guest_Bader_charge_e": -0.85, "segregation_energy_eV": -0.08}}, {"form": "interstitial, 0.8 Å from the plane", "such_places_per_nm2": 12.74, "r²SCAN": {"nearest_site_of_the_clean_cell_A": 1.34, "guest_to_neighbours_A": {"Mo": [2.42, 2.42, 2.53, 2.56, 2.57, 2.58, 2.6, 2.83]}, "guest_Voronoi_volume_A3": 14.4, "largest_move_of_the_host_A": 1.1, "guest_Bader_charge_e": -0.97, "segregation_energy_eV": 0.26}}], "lowest_form": {"segregation_energy_eV": {"r²SCAN": -1.01, "PBEsol": -0.88, "RPBE": -0.91}, "agreement": "The methods agree on the sign. In r²SCAN, PBEsol and RPBE the boundary binds the guest. They span 0.13 eV, or 13% of the largest."}, "cohesion": {"method": "The cell is parted at the weakest cut that was found for the clean boundary (others may be as weak) by 13 Å of vacuum, with a dipole correction, and relaxed. The change in the work of separation is the guest's energy on the faces less that in its lowest form at the boundary (Rice and Wang's measure), so a positive one strengthens it and a negative one embrittles it. This is ideal brittle parting, with no plasticity, and it matters only as far as the guest gathers there. r²SCAN relaxed 3 of the potential's forms on the faces.", "lab_check": "This sort passed its lab check, of the sign of a guest's effect on cohesion in metals. Most of those measurements are loose, and the size of the change is unchecked.", "with_the_guest_in_its_lowest_form_on_or_just_under_either_face": {"form": "added, 0.9 Å beyond the outermost plane of a face", "r²SCAN": {"guest_to_neighbours_A": {"Mo": [2.61, 2.61, 2.64, 2.64, 2.84]}, "largest_move_of_the_host_A": 0.17, "guest_Bader_charge_e": -0.9, "change_in_work_function_eV": 0.15, "segregation_energy_eV": -3.37}, "change_in_work_of_separation_eV_per_guest": {"r²SCAN": -2.37, "PBEsol": -2.18, "RPBE": -2.22}, "at_this_coverage": {"r²SCAN": {"J_m2": -0.48, "percent_of_the_clean_work": -9.9}}, "agreement": "The methods agree on the sign. In r²SCAN, PBEsol and RPBE it lowers the work of separation of the boundary. They span 0.19 eV, or 8% of the largest."}, "with_the_guest_left_where_that_cut_finds_it": {"form": "0.9 Å beyond the outermost plane of a face, with one Mo site left empty on the other face", "r²SCAN": {"site_without_the_guest": {"neighbours": "7 Mo at a mean 2.79 Å"}, "guest_to_neighbours_A": {"Mo": [2.61, 2.61, 2.64, 2.64, 2.84]}, "largest_move_of_the_host_A": 0.17, "guest_Bader_charge_e": -0.9, "change_in_work_function_eV": 0.15, "segregation_energy_eV": -3.12}, "change_in_work_of_separation_eV_per_guest": {"r²SCAN": -2.11, "PBEsol": -1.9, "RPBE": -2.01}, "at_this_coverage": {"r²SCAN": {"J_m2": -0.43, "percent_of_the_clean_work": -8.8}}, "agreement": "The methods agree on the sign. In r²SCAN, PBEsol and RPBE it lowers the work of this parting, which isn't the easiest. They span 0.21 eV, or 10% of the largest."}}, "structure": {"about": "The lowest form at the boundary, relaxed in r²SCAN, in Å, from the guest outwards. The boundary is normal to z.", "cell": [[7.877, 4.982, 0.0], [-7.877, 4.982, 0.0], [0.0, 0.0, 26.391]], "atoms": "As 0.00 0.00 0.00; Mo 0.60 -0.10 2.45; Mo -1.63 0.96 -1.80; Mo 1.55 0.99 -1.86; Mo -1.31 1.90 1.31; Mo 1.55 -2.05 -0.82; Mo -1.59 -2.03 -0.79; Mo -0.04 -1.04 -2.80; Mo 3.02 -0.03 0.08; Mo -0.02 2.93 -0.79; Mo 1.87 2.00 1.32; Mo 0.26 -3.05 1.31; Mo -3.33 -0.06 0.13; Mo -2.55 -0.07 2.53; Mo -1.04 -2.07 3.41; Mo -0.05 1.96 -3.80; Mo -2.86 -2.99 1.30; Mo 3.12 -1.05 -2.83; Mo 3.12 2.94 -0.82; Mo -3.19 -1.05 -2.81; Mo -3.19 2.93 -0.80; Mo -0.06 -4.03 -1.80; Mo 2.12 -2.05 3.39; Mo 0.55 2.91 3.41; Mo 3.83 -0.07 2.48; Mo -1.00 0.94 4.40; Mo 2.13 0.94 4.38; Mo 1.52 -0.04 -4.80; Mo -1.63 -0.03 -4.79; Mo -4.48 1.98 1.31; Mo 1.53 3.94 -2.82; Mo 1.53 -3.03 -3.80; Mo -1.61 3.94 -2.81; Mo 4.68 0.97 -1.81; Mo -1.62 -3.03 -3.80; Mo -2.59 2.92 3.39; Mo -4.78 0.97 -1.81; Mo 3.11 1.96 -3.81; Mo -3.20 1.95 -3.80; Mo 0.57 -1.06 5.40; Mo -4.18 -2.07 3.41; Mo 0.57 -4.03 4.41; Mo -2.58 -1.06 5.42; Mo -0.05 -2.03 -5.78; Mo -4.16 0.96 4.41; Mo 6.15 -0.06 0.10; Mo -5.65 -0.07 2.50; Mo -6.43 -0.05 0.10; Mo 3.71 -1.06 5.41; Mo 1.52 2.95 -5.80; Mo 4.68 -0.04 -4.79; Mo 0.57 1.93 6.39; Mo -1.63 2.95 -5.80; Mo -1.01 3.92 5.41; Mo -4.77 -0.03 -4.79; Mo -0.05 0.96 -6.80; Mo -0.05 4.95 -4.79; Mo 3.10 -2.04 -5.81; Mo -3.20 -2.03 -5.80; Mo 5.29 0.95 4.41; Mo -1.00 -3.04 6.40; Mo -2.58 1.94 6.39; Mo 6.96 -0.07 2.49; Mo 2.15 -3.04 6.40; Mo -1.00 -0.05 7.39; Mo 3.10 0.96 -6.79; Mo -3.20 0.96 -6.79; Mo 3.72 1.94 6.40; Mo 2.15 -0.05 7.38; Mo -5.73 -1.07 5.41; Mo 1.52 -1.03 -7.78; Mo -1.63 -1.03 -7.78; Mo -4.15 -0.05 7.39; Mo 0.58 -2.05 8.39; Mo -0.06 3.95 -7.78; Mo -1.00 2.93 8.40; Mo -2.58 -2.05 8.40; Mo 5.30 -0.05 7.39; Mo 1.51 1.94 -8.79; Mo 4.67 -1.03 -7.78; Mo -1.64 1.94 -8.78; Mo 2.15 2.93 8.40; Mo -4.78 -1.03 -7.78; Mo 6.25 0.96 -6.79; Mo -0.07 -3.04 -8.78; Mo -6.35 0.96 -6.79; Mo 3.73 -2.05 8.40; Mo 0.58 0.94 9.39; Mo -2.57 0.94 9.39; Mo -0.05 -0.03 -9.78; Mo 4.66 1.94 -8.79; Mo 3.73 0.94 9.39; Mo -4.79 1.94 -8.79; Mo 3.10 -0.03 -9.78; Mo -0.99 -4.04 9.39; Mo -3.20 -0.03 -9.78; Mo -7.30 -0.05 7.39; Mo -0.99 -1.04 10.38; Mo 2.16 -1.04 10.37; Mo 1.42 -2.03 -10.70; Mo -1.73 -2.03 -10.70; Mo -5.72 0.95 9.39; Mo -0.16 2.95 -10.70; Mo 0.58 3.94 10.38; Mo -4.14 -1.04 10.38; Mo 2.99 2.95 -10.70; Mo -0.98 1.94 11.38; Mo 6.25 -0.03 -9.78; Mo -6.35 -0.03 -9.78; Mo 5.31 -1.04 10.38; Mo 2.17 1.94 11.38; Mo 0.59 -3.05 11.38; Mo 4.57 -2.03 -10.70; Mo -1.31 0.91 -11.90; Mo -2.56 -3.05 11.38; Mo 1.84 0.91 -11.90; Mo -4.13 1.94 11.38; Mo 0.58 -0.03 12.38; Mo 0.26 -4.07 -11.90; Mo -2.57 -0.03 12.38; Mo -4.46 0.91 -11.90; Mo 3.73 -0.03 12.38; Mo 4.99 0.91 -11.90; Mo -0.89 -2.03 -13.09; Mo 0.69 2.95 -13.09; Mo 2.26 -2.03 -13.09; Mo -5.72 -0.03 12.38; Mo -2.46 2.95 -13.09; Mo -4.04 -2.03 -13.09; Mo 6.88 -0.03 12.38"}, "run_times": ["relaxations with the learned potential PET-MAD, which propose the guest's sites, 3 runs (128 to 130 atoms): 106 to 125 s each on 16 vCPUs (AMD EPYC).", "r²SCAN relaxation, 14 runs (128 to 131 atoms): 177 to 2,394 s each on 8 vCPUs (AMD EPYC, AMD EPYC 9755, Intel Xeon).", "r²SCAN single point, with a search for lower electronic states, in the DFT code, 9 runs (128 to 131 atoms): 340 to 2,469 s each on 16 vCPUs (AMD EPYC, Intel Xeon).", "PBEsol stresses of the perfect crystal, for its lattice, in the DFT code (1 atoms): 5 s on 16 vCPUs (AMD EPYC).", "PBEsol single point, with a search for lower electronic states, in the DFT code, 3 runs (128 to 130 atoms): 144 to 279 s each on 16 vCPUs (AMD EPYC).", "RPBE stresses of the perfect crystal, for its lattice, in the DFT code (1 atoms): 4 s on 16 vCPUs (AMD EPYC).", "RPBE single point, with a search for lower electronic states, in the DFT code, 3 runs (128 to 130 atoms): 100 to 532 s each on 16 vCPUs (AMD EPYC, Intel Xeon).", "PBEsol single point, with a search for lower electronic states, in the DFT code, 3 runs (130 to 131 atoms): 23 to 31 s each on one H100.", "RPBE single point, with a search for lower electronic states, in the DFT code, 3 runs (130 to 131 atoms): 23 to 36 s each on one H100.", "r²SCAN relaxation, 5 runs (130 to 131 atoms): 17 to 26 s each on one H100.", "r²SCAN single point, with a search for lower electronic states, in the DFT code (130 atoms): 69 s on one H200.", "r²SCAN single point, with a search for lower electronic states, in the DFT code, 2 runs (130 to 131 atoms): 72 to 81 s each on one H100.", "PBEsol single point, with a search for lower electronic states, in the DFT code (130 atoms): 28 s on one H200.", "RPBE single point, with a search for lower electronic states, in the DFT code (130 atoms): 28 s on one H200."]}